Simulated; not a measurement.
{"subject": "Diffusion of Ru's own atoms along the coincidence interface of Ru(0001) with N-terminated WC-type TaN(0001)", "series": ["Solutes and the host's own atoms diffusing along the coincidence interface of Ru(0001) with N-terminated WC-type TaN(0001), in which the moving element changes", "Diffusion of the host's own atoms along interfaces of Ru (hcp), in which the liner or cap changes"], "method": "Plane-wave PAW r²SCAN, at a cutoff of 510 eV, with no spin–orbit coupling, zero-point energy, tunnelling or entropy. The periodic cell has 187 sites and one defect, 10.8 Å from its images. Its size is fixed, as are the atoms at its second interface, 12.3 Å away through the Ru and 10.0 Å on the other side. The perfect crystal's cell has 96 sites, and meshes that are about as dense. A learned potential proposed the defect's forms and the hops between them, some of several atoms at once, from 4.5 Å into the Ru, where heights are negative, to 1.0 Å beyond the interface. An optimiser of ours then relaxed on r²SCAN's forces the forms that might be lowest, and the forms and saddles of the lowest routes, aiming at 0.03 eV/Å, on 4 k-points and with a Gaussian smearing of 0.25 eV. Those runs had no spin. Hops in which atoms pass from site to site in a ring round the cell were left out. Each relaxed hop was traced from end to end, in steps that move no atom by more than about 1 Å, so a short one may have no points but its ends and its top. No frequencies were calculated. Each energy is a single point on 25 k-points, with a search for lower electronic states, extrapolated from a smearing of 0.15 eV. There the program solves a few k-points and interpolates to the rest, and the search's trials take a coarser mesh. The other methods are such single points on r²SCAN's deciding structures, on 25 k-points, scaled to their own volume of Ru: PBEsol (480 eV, lengths × 0.9954) and RPBE (480 eV, lengths × 1.0116). Lengths, charges and moments are r²SCAN's. A route is a chain of hops that carries the defect on without end, at least partly along the named direction, and its migration barrier is its highest point over that defect's lowest form. An activation energy adds the cost of forming that defect, with the host's atoms taken from or given to the perfect crystal.", "known_errors": "In random cases without a gap, a second search, twice as hard and on another potential, changed the easiest direction's value by 0.03 eV on average (2% of the mean value), and by over 0.1 eV in 4 of 32, and the other direction's by 0.02 eV on average (1% of the mean value), and by over 0.1 eV in 3 of 32. In tests, mostly of metals' grain boundaries, a new search in a cell of about twice the area changed the easiest direction's value by 0.15 eV on average (8% of the mean value), and by over 0.1 eV in 7 of 12, and the other direction's by 0.13 eV on average (6% of the mean value), and by over 0.1 eV in 3 of 11. One ordered boundary or interface at 0 K isn't a real one, which is more disordered and has many routes.", "lab_check": "This sort missed its lab check, of activation energies along wires' interfaces. Differences between liners or caps were off by 0.39 eV, or 128% of their measured size. Real liners and caps are often amorphous, and ours are crystals.", "clean_interface": {"method": "r²SCAN", "surface_cells_of_wire_and_partner": [16, 13], "angle_between_their_shortest_lattice_vectors_deg": 13.9, "wire_strain_percent": 0, "partner_principal_strains_percent": [2.2, 2.2], "wire_thickness_A": 12.3, "partner_thickness_A": 10.0, "wire_atoms_in_a_full_layer": 16, "wire_atoms_added_at_the_interface": 0, "wires_outer_layers": [{"atoms": 16, "spacing_from_the_partners_first_layer_A": 1.81}], "pairs_across_the_interface": {"Ru-N": {"shortest_A": 1.97, "within_2.6_A": {"pairs_per_nm2": 18.7, "mean_A": 2.11}}, "Ru-Ta": {"shortest_A": 2.98, "within_3.79_A": {"pairs_per_nm2": 35.5, "mean_A": 3.43}}}, "work_of_separation_J_m2": 3.05, "work_of_parting_one_layer_within_the_wire_J_m2": 5.81, "found_by": "learned potentials' searches over translations and the number of the wire's atoms, with the lowest forms relaxed in r²SCAN. The orientation and termination were chosen, and the interface was kept sharp."}, "in_the_perfect_crystal": [{"defect": "the Ru vacancy", "searched": {"PET-MAD": {"starts": 5, "forms": 1, "paths": 2}, "r²SCAN": {"forms": 1, "paths": 1}}, "forms": [{"form": "A", "emptiest_Ru_site_before_it_was_emptied": {"neighbours_A": {"Ru": [2.64, 2.64, 2.64, 2.64, 2.64, 2.64, 2.7, 2.7, 2.7, 2.7, 2.7, 2.7]}, "next_atom_beyond_those_A": 3.78, "Voronoi_volume_A3": 13.5}, "nearest_atom_to_that_site_now_A": 2.61, "over_the_lowest_form_eV": {"r²SCAN": 0.0}}], "formation_energy_eV": {"r²SCAN": 2.89, "PBEsol": 3.11, "RPBE": 2.72}, "main_hops": [{"hop": 1, "between_forms": ["A", "A"], "atoms_that_move_A": [["Ru", 2.68]], "Ru_at_the_top": {"neighbours_A": {"Ru": [2.39, 2.44, 2.44, 2.55, 2.8, 2.81, 2.81, 2.81]}, "next_atom_beyond_those_A": 3.48, "Voronoi_volume_A3": 16.7, "Bader_charge_e": 0.09}, "top_over_its_two_ends_eV": {"r²SCAN": [2.38, 2.38]}, "top_over_the_lowest_form_eV": {"r²SCAN": 2.38}}], "lowest_route_in_any_direction": {"hops_in_a_repeat": 1, "repeat_A": 2.7, "highest_hop": 1, "migration_barrier_eV": {"r²SCAN": 2.38, "PBEsol": 2.45, "RPBE": 2.19}}}, {"defect": "the Ru interstitial", "searched": {"PET-MAD": {"starts": 44, "forms": 4, "paths": 698}, "r²SCAN": {"forms": 3, "paths": 11, "further_tops_looked_at": 11}}, "forms": [{"form": "A", "Ru_atom_farthest_off_a_site": {"neighbours_A": {"Ru": [2.11, 2.21, 2.33, 2.38, 2.56, 2.64, 2.7, 2.8]}, "next_atom_beyond_those_A": 3.2, "Voronoi_volume_A3": 12.1, "from_the_nearest_Ru_site_A": 1.08, "Bader_charge_e": -0.03}, "host_atoms_well_off_their_sites": 2, "over_the_lowest_form_eV": {"r²SCAN": 0.0}}, {"form": "C", "Ru_atom_farthest_off_a_site": {"neighbours_A": {"Ru": [2.13, 2.13, 2.13]}, "next_atom_beyond_those_A": 2.67, "Voronoi_volume_A3": 11.5, "from_the_nearest_Ru_site_A": 1.56, "Bader_charge_e": 0.01}, "host_atoms_well_off_their_sites": 1, "over_the_lowest_form_eV": {"r²SCAN": 0.62}}], "formation_energy_eV": {"r²SCAN": 8.69, "PBEsol": 9.16, "RPBE": 8.12}, "main_hops": [{"hop": 1, "between_forms": ["A", "A"], "atoms_that_move_A": [["Ru", 0.69]], "Ru_at_the_top": {"neighbours_A": {"Ru": [2.11, 2.21, 2.33, 2.38, 2.56, 2.64, 2.7, 2.8]}, "next_atom_beyond_those_A": 3.2, "Voronoi_volume_A3": 12.1, "Bader_charge_e": -0.03}, "top": "Its higher end, as no barrier was found between the two.", "top_over_its_two_ends_eV": {"r²SCAN": [0.0, 0.0]}, "top_over_the_lowest_form_eV": {"r²SCAN": 0.0}}], "lowest_route_in_any_direction": {"hops_in_a_repeat": 6, "repeat_A": 12.79, "highest_hop": 1, "migration_barrier_eV": {"r²SCAN": 0.0, "PBEsol": 0.0, "RPBE": 0.0}}}], "at_the_interface": [{"defect": "the Ru vacancy", "searched": {"PET-MAD": {"starts": 44, "forms": 14, "paths": 70}, "r²SCAN": {"forms": 7, "paths": 4}}, "forms": [{"form": "A", "emptiest_Ru_site_before_it_was_emptied": {"height_A": -0.93, "neighbours_A": {"N": [2.17, 2.75, 2.81], "Ru": [2.53, 2.56, 2.6, 2.62, 2.67, 2.7, 2.7, 2.73, 2.75]}, "next_atom_beyond_those_A": 3.38, "Voronoi_volume_A3": 12.7}, "nearest_atom_to_that_site_now_A": 2.22, "over_the_lowest_form_eV": {"r²SCAN": 0.0}}, {"form": "B", "emptiest_Ru_site_before_it_was_emptied": {"height_A": -0.87, "neighbours_A": {"N": [2.12, 2.66, 2.72], "Ru": [2.59, 2.61, 2.63, 2.64, 2.68, 2.74, 2.77, 2.77, 2.81], "Ta": [2.98]}, "next_atom_beyond_those_A": 3.66, "Voronoi_volume_A3": 12.8}, "nearest_atom_to_that_site_now_A": 2.16, "over_the_lowest_form_eV": {"r²SCAN": 0.29}}, {"form": "C", "emptiest_Ru_site_before_it_was_emptied": {"height_A": -0.82, "neighbours_A": {"N": [2.22, 2.24]}, "next_atom_beyond_those_A": 2.6, "Voronoi_volume_A3": 12.6}, "nearest_atom_to_that_site_now_A": 2.23, "over_the_lowest_form_eV": {"r²SCAN": 0.44}}, {"form": "D", "emptiest_Ru_site_before_it_was_emptied": {"height_A": -0.94, "neighbours_A": {"N": [1.99]}, "next_atom_beyond_those_A": 2.54, "Voronoi_volume_A3": 12.8}, "nearest_atom_to_that_site_now_A": 1.97, "over_the_lowest_form_eV": {"r²SCAN": 0.78}}, {"form": "E", "emptiest_Ru_site_before_it_was_emptied": {"height_A": -0.94, "neighbours_A": {"N": [2.0]}, "next_atom_beyond_those_A": 2.55, "Voronoi_volume_A3": 12.8}, "nearest_atom_to_that_site_now_A": 1.96, "over_the_lowest_form_eV": {"r²SCAN": 1.07}}, {"form": "F", "emptiest_Ru_site_before_it_was_emptied": {"height_A": -2.97, "neighbours_A": {"Ru": [2.53, 2.59, 2.64, 2.64, 2.65, 2.66, 2.69, 2.69, 2.7, 2.71, 2.71, 2.73]}, "next_atom_beyond_those_A": 3.66, "Voronoi_volume_A3": 13.3}, "nearest_atom_to_that_site_now_A": 2.26, "over_the_lowest_form_eV": {"r²SCAN": 2.15}}, {"form": "G", "emptiest_Ru_site_before_it_was_emptied": {"height_A": -3.02, "neighbours_A": {"Ru": [2.57, 2.57, 2.62, 2.62, 2.62, 2.63, 2.7, 2.7, 2.71, 2.71, 2.71, 2.72]}, "next_atom_beyond_those_A": 3.71, "Voronoi_volume_A3": 13.2}, "nearest_atom_to_that_site_now_A": 2.43, "over_the_lowest_form_eV": {"r²SCAN": 2.28}}], "formation_energy_eV": {"r²SCAN": 0.53, "PBEsol": 0.73, "RPBE": 0.42}, "main_hops": [{"hop": 1, "between_forms": ["A", "C"], "atoms_that_move_A": [["Ru", 2.42]], "Ru_at_the_top": {"height_A": -0.95, "neighbours_A": {"N": [1.94]}, "next_atom_beyond_those_A": 2.4, "Voronoi_volume_A3": 15.8, "Bader_charge_e": 0.4, "moment_muB": 1.04}, "top_over_its_two_ends_eV": {"r²SCAN": [1.71, 1.27]}, "top_over_the_lowest_form_eV": {"r²SCAN": 1.71}}, {"hop": 2, "between_forms": ["A", "A"], "atoms_that_move_A": [["Ru", 2.61]], "Ru_at_the_top": {"height_A": -0.96, "neighbours_A": {"N": [2.01], "Ru": [2.4, 2.43, 2.57, 2.66, 2.7]}, "next_atom_beyond_those_A": 3.06, "Voronoi_volume_A3": 15.6, "Bader_charge_e": 0.39, "moment_muB": 1.18}, "top_over_its_two_ends_eV": {"r²SCAN": [1.81, 1.81]}, "top_over_the_lowest_form_eV": {"r²SCAN": 1.81}}, {"hop": 3, "between_forms": ["B", "C"], "atoms_that_move_A": [["Ru", 2.52]], "Ru_at_the_top": {"height_A": -0.88, "neighbours_A": {"N": [1.9]}, "next_atom_beyond_those_A": 2.39, "Voronoi_volume_A3": 15.9, "Bader_charge_e": 0.42, "moment_muB": 0.87}, "top_over_its_two_ends_eV": {"r²SCAN": [1.53, 1.37]}, "top_over_the_lowest_form_eV": {"r²SCAN": 1.82}}, {"hop": 4, "between_forms": ["B", "B"], "atoms_that_move_A": [["Ru", 2.67]], "Ru_at_the_top": {"height_A": -0.79, "neighbours_A": {"N": [1.94]}, "next_atom_beyond_those_A": 2.41, "Voronoi_volume_A3": 15.5, "Bader_charge_e": 0.46, "moment_muB": 0.74}, "top_over_its_two_ends_eV": {"r²SCAN": [1.59, 1.59]}, "top_over_the_lowest_form_eV": {"r²SCAN": 1.88}}], "lowest_route_along_[2-1-10]": {"hops_in_a_repeat": 6, "repeat_A": {"[2-1-10]": 5.41, "[01-10]": 9.37}, "highest_hop": 4, "migration_barrier_eV": {"r²SCAN": 1.88, "PBEsol": 2.05, "RPBE": 1.78}}, "lowest_route_along_[01-10]": {"hops_in_a_repeat": 6, "repeat_A": {"[2-1-10]": 5.41, "[01-10]": 9.37}, "highest_hop": 4, "migration_barrier_eV": {"r²SCAN": 1.88, "PBEsol": 2.05, "RPBE": 1.78}}}, {"defect": "the Ru interstitial", "searched": {"PET-MAD": {"starts": 203, "forms": 30, "paths": 1529}, "r²SCAN": {"forms": 10, "paths": 5, "further_tops_looked_at": 5}}, "forms": [{"form": "A", "Ru_atom_farthest_off_a_site": {"height_A": 0.31, "neighbours_A": {"N": [1.94, 1.95, 1.96]}, "next_atom_beyond_those_A": 2.29, "Voronoi_volume_A3": 10.1, "from_the_nearest_Ru_site_A": 1.7, "Bader_charge_e": 0.37}, "host_atoms_well_off_their_sites": 1, "over_the_lowest_form_eV": {"r²SCAN": 0.0}}, {"form": "B", "Ru_atom_farthest_off_a_site": {"height_A": 0.29, "neighbours_A": {"N": [1.93, 1.98, 2.01]}, "next_atom_beyond_those_A": 2.23, "Voronoi_volume_A3": 10.0, "from_the_nearest_Ru_site_A": 1.41, "Bader_charge_e": 0.35}, "host_atoms_well_off_their_sites": 2, "over_the_lowest_form_eV": {"r²SCAN": 0.02}}, {"form": "C", "Ru_atom_farthest_off_a_site": {"height_A": 0.37, "neighbours_A": {"N": [1.95, 1.96, 2.07]}, "next_atom_beyond_those_A": 2.3, "Voronoi_volume_A3": 10.0, "from_the_nearest_Ru_site_A": 1.74, "Bader_charge_e": 0.21}, "host_atoms_well_off_their_sites": 1, "over_the_lowest_form_eV": {"r²SCAN": 0.05}}, {"form": "D", "Ru_atom_farthest_off_a_site": {"height_A": 0.29, "neighbours_A": {"N": [1.93, 1.95, 2.08], "Ru": [2.28, 2.32]}, "next_atom_beyond_those_A": 2.5, "Voronoi_volume_A3": 9.9, "from_the_nearest_Ru_site_A": 1.69, "Bader_charge_e": 0.31}, "host_atoms_well_off_their_sites": 1, "over_the_lowest_form_eV": {"r²SCAN": 0.12}}, {"form": "E", "Ru_atom_farthest_off_a_site": {"height_A": 0.22, "neighbours_A": {"N": [1.94, 1.97, 2.06], "Ru": [2.22]}, "next_atom_beyond_those_A": 2.57, "Voronoi_volume_A3": 10.5, "from_the_nearest_Ru_site_A": 1.32, "Bader_charge_e": 0.39}, "host_atoms_well_off_their_sites": 2, "over_the_lowest_form_eV": {"r²SCAN": 0.31}}, {"form": "F", "Ru_atom_farthest_off_a_site": {"height_A": 0.18, "neighbours_A": {"N": [1.93, 1.96, 2.09], "Ru": [2.24]}, "next_atom_beyond_those_A": 2.5, "Voronoi_volume_A3": 10.6, "from_the_nearest_Ru_site_A": 1.34, "Bader_charge_e": 0.39}, "host_atoms_well_off_their_sites": 2, "over_the_lowest_form_eV": {"r²SCAN": 0.51}}, {"form": "G", "Ru_atom_farthest_off_a_site": {"height_A": -1.32, "neighbours_A": {"Ru": [2.19, 2.26, 2.26, 2.26]}, "next_atom_beyond_those_A": 2.92, "Voronoi_volume_A3": 13.3, "from_the_nearest_Ru_site_A": 1.6, "Bader_charge_e": 0.2}, "host_atoms_well_off_their_sites": 1, "over_the_lowest_form_eV": {"r²SCAN": 0.73}}, {"form": "H", "Ru_atom_farthest_off_a_site": {"height_A": 0.27, "neighbours_A": {"N": [1.92, 1.94, 2.1], "Ru": [2.19]}, "next_atom_beyond_those_A": 2.52, "Voronoi_volume_A3": 10.3, "from_the_nearest_Ru_site_A": 1.3, "Bader_charge_e": 0.36}, "host_atoms_well_off_their_sites": 2, "over_the_lowest_form_eV": {"r²SCAN": 0.93}}, {"form": "I", "Ru_atom_farthest_off_a_site": {"height_A": 0.28, "neighbours_A": {"N": [1.92, 1.95, 2.08], "Ru": [2.19]}, "next_atom_beyond_those_A": 2.52, "Voronoi_volume_A3": 10.3, "from_the_nearest_Ru_site_A": 1.31, "Bader_charge_e": 0.36}, "host_atoms_well_off_their_sites": 2, "over_the_lowest_form_eV": {"r²SCAN": 0.94}}], "formation_energy_eV": {"r²SCAN": 5.04, "PBEsol": 5.2, "RPBE": 4.69}, "main_hops": [{"hop": 1, "between_forms": ["I", "E"], "atoms_that_move_A": [["Ru", 1.44]], "Ru_at_the_top": {"height_A": -1.64, "neighbours_A": {"Ru": [2.19, 2.26, 2.32, 2.45, 2.54, 2.62]}, "next_atom_beyond_those_A": 2.79, "Voronoi_volume_A3": 12.6, "Bader_charge_e": -0.01}, "top": "Its higher end, as no barrier was found between the two.", "top_over_its_two_ends_eV": {"r²SCAN": [0.0, 0.63]}, "top_over_the_lowest_form_eV": {"r²SCAN": 0.94}}, {"hop": 2, "between_forms": ["D", "D"], "atoms_that_move_A": [["Ru", 2.13], ["Ru", 1.64], ["Ru", 1.61]], "Ru_at_the_top": {"height_A": -1.27, "neighbours_A": {"Ru": [2.18, 2.19, 2.35, 2.35, 2.54, 2.61], "N": [2.7]}, "next_atom_beyond_those_A": 2.87, "Voronoi_volume_A3": 12.2, "Bader_charge_e": 0.1}, "top_over_its_two_ends_eV": {"r²SCAN": [0.91, 0.91]}, "top_over_the_lowest_form_eV": {"r²SCAN": 1.03}}, {"hop": 3, "between_forms": ["E", "G"], "atoms_that_move_A": [["Ru", 1.25], ["Ru", 0.96]], "Ru_at_the_top": {"height_A": -1.38, "neighbours_A": {"Ru": [2.19, 2.24, 2.25, 2.46]}, "next_atom_beyond_those_A": 2.74, "Voronoi_volume_A3": 13.1, "Bader_charge_e": 0.06}, "top_over_its_two_ends_eV": {"r²SCAN": [0.76, 0.35]}, "top_over_the_lowest_form_eV": {"r²SCAN": 1.07}}, {"hop": 4, "between_forms": ["I", "C"], "atoms_that_move_A": [["Ru", 1.82], ["Ru", 1.75], ["Ru", 1.37]], "Ru_at_the_top": {"height_A": -1.31, "neighbours_A": {"Ru": [2.17, 2.32, 2.32, 2.36, 2.43, 2.73], "N": [2.51]}, "next_atom_beyond_those_A": 2.83, "Voronoi_volume_A3": 12.0, "Bader_charge_e": 0.07}, "top_over_its_two_ends_eV": {"r²SCAN": [0.19, 1.08]}, "top_over_the_lowest_form_eV": {"r²SCAN": 1.13}}], "lowest_route_along_[2-1-10]": {"hops_in_a_repeat": 9, "repeat_A": {"[2-1-10]": 10.82, "[01-10]": 0.0}, "highest_hop": 4, "migration_barrier_eV": {"r²SCAN": 1.13, "PBEsol": 1.31, "RPBE": 1.05}}, "lowest_route_along_[01-10]": {"hops_in_a_repeat": 9, "repeat_A": {"[2-1-10]": 5.41, "[01-10]": 9.37}, "highest_hop": 4, "migration_barrier_eV": {"r²SCAN": 1.13, "PBEsol": 1.31, "RPBE": 1.05}}}], "result": {"in the perfect crystal": {"carried_in_r²SCAN_by": "the Ru vacancy", "activation_energy_eV": {"r²SCAN": 5.27, "PBEsol": 5.57, "RPBE": 4.91}}, "along [2-1-10]": {"carried_in_r²SCAN_by": "the Ru vacancy", "activation_energy_eV": {"r²SCAN": 2.4, "PBEsol": 2.78, "RPBE": 2.2}}, "along [01-10]": {"carried_in_r²SCAN_by": "the Ru vacancy", "activation_energy_eV": {"r²SCAN": 2.4, "PBEsol": 2.78, "RPBE": 2.2}}, "easiest_direction_less_the_perfect_crystal_eV": {"r²SCAN": -2.86, "PBEsol": -2.78, "RPBE": -2.71}, "agreement": "The methods agree on the sign. In r²SCAN, PBEsol and RPBE the activation energy is lower along the interface. They span 0.15 eV, or 5% of the largest.", "log10_rates": {"about": "The common logarithm of (kT/h) exp(−E/kT), per second, with that activation energy as E. The prefactor is assumed, and entropies and correlation are left out, so it may be off by a few powers of ten.", "at_100_C": {"easiest direction": {"r²SCAN": -19.5, "PBEsol": -24.7, "RPBE": -16.8, "spread": 7.9}, "perfect crystal": {"r²SCAN": -58.3, "PBEsol": -62.3, "RPBE": -53.4, "spread": 8.9}}, "at_400_C": {"easiest direction": {"r²SCAN": -4.8, "PBEsol": -7.7, "RPBE": -3.3, "spread": 4.4}, "perfect crystal": {"r²SCAN": -26.3, "PBEsol": -28.6, "RPBE": -23.6, "spread": 5.0}}}}, "structures": {"of": "the Ru vacancy, at the interface, relaxed in r²SCAN", "cell_A": [[10.8172, 0.0, 0.0], [-5.4086, 9.368, 0.0], [-5.4086, 3.1227, 22.3276]], "interface_at_z_A": 11.16, "symbols": "Ta Ta Ta Ta Ta Ta Ta Ta Ta Ta Ta Ta Ta N N N N N N N N N N N N N Ru Ru Ru Ru Ru Ru Ru Ru Ru Ru Ru Ru Ru Ru Ru Ru N N N N N N N N N N N N N Ta Ta Ta Ta Ta Ta Ta Ta Ta Ta Ta Ta Ta N N N N N N N N N N N N N Ta Ta Ta Ta Ta Ta Ta Ta Ta Ta Ta Ta Ta N N N N N N N N N N N N N Ru Ru Ru Ru Ru Ru Ru Ru Ru Ru Ru Ru Ru Ru Ru Ru Ru Ru Ru Ru Ru Ru Ru Ru Ru Ru Ru Ru Ru Ru Ru Ru Ru Ru Ru Ru Ru Ru Ru Ru Ru Ru Ru Ru Ru Ru Ru Ru Ru Ru Ru Ru Ru Ru Ru Ru Ru Ru Ru Ru Ru Ru Ru Ru Ru Ru Ru Ru Ru Ru Ru Ru Ru Ru Ru Ru Ru Ru Ru", "lowest_form_A": [[-6.67, 8.16, 19.03], [-4.58, 6.02, 19.01], [-3.72, 8.9, 19.03], [-2.51, 3.83, 19.01], [-1.65, 6.72, 19.01], [-0.82, 9.62, 19.02], [-5.82, 11.03, 19.02], [0.41, 4.53, 19.03], [1.24, 7.45, 19.03], [-8.73, 10.32, 19.03], [-2.92, 11.77, 19.06], [3.3, 5.28, 19.02], [5.38, 3.14, 19.03], [-4.97, 7.68, 20.16], [-2.92, 5.52, 20.11], [-2.04, 8.37, 20.16], [-0.89, 3.34, 20.16], [-0.02, 6.23, 20.16], [0.83, 9.14, 20.27], [-4.19, 10.52, 20.27], [2.05, 4.13, 20.27], [2.89, 6.96, 20.27], [-7.06, 9.83, 20.27], [-1.19, 11.28, 20.27], [-5.82, 4.86, 20.16], [-9.16, 12.03, 20.16], [3.92, 3.11, 22.01], [2.55, 5.54, 21.94], [1.13, 7.89, 22.0], [-0.23, 10.15, 21.94], [-4.21, 3.13, 22.05], [-5.6, 5.44, 22.06], [-6.99, 7.84, 22.0], [-8.3, 10.2, 22.0], [-1.51, 3.24, 22.06], [-2.92, 5.52, 22.1], [-4.34, 7.84, 22.05], [-5.66, 10.25, 21.94], [1.16, 3.28, 22.01], [-0.2, 5.6, 22.05], [-1.64, 7.88, 22.06], [-3.02, 10.18, 22.01], [-5.02, 7.7, 12.1], [-2.95, 5.54, 12.16], [-2.13, 8.39, 12.06], [-0.92, 3.37, 12.14], [-0.05, 6.21, 12.12], [0.77, 9.14, 12.0], [-4.28, 10.6, 12.0], [2.01, 4.12, 12.01], [2.86, 6.96, 11.96], [-7.12, 9.86, 12.02], [4.13, 1.94, 11.99], [4.97, 4.85, 12.12], [6.99, 2.69, 12.13], [-6.71, 8.17, 13.24], [-4.62, 6.03, 13.26], [-3.79, 8.93, 13.21], [-2.56, 3.85, 13.26], [-1.69, 6.74, 13.26], [-0.88, 9.62, 13.21], [-5.88, 11.04, 13.26], [0.38, 4.56, 13.27], [1.21, 7.46, 13.24], [2.03, 10.33, 13.24], [2.44, 2.41, 13.18], [3.27, 5.3, 13.24], [5.33, 3.14, 13.26], [-5.03, 7.7, 14.73], [-2.94, 5.54, 14.75], [-2.1, 8.43, 14.72], [-0.87, 3.36, 14.75], [-0.02, 6.26, 14.74], [0.8, 9.14, 14.71], [-4.19, 10.58, 14.72], [2.04, 4.08, 14.72], [2.87, 6.97, 14.71], [-7.11, 9.84, 14.72], [-1.29, 11.3, 14.71], [4.94, 4.82, 14.74], [-3.79, 2.65, 14.74], [-6.68, 8.17, 16.14], [-4.61, 6.02, 16.14], [-3.77, 8.9, 16.13], [-2.52, 3.84, 16.14], [-1.68, 6.74, 16.13], [-0.86, 9.62, 16.12], [-5.85, 11.05, 16.14], [0.39, 4.56, 16.14], [1.22, 7.45, 16.14], [2.05, 10.33, 16.14], [2.47, 2.4, 16.13], [3.3, 5.29, 16.14], [5.37, 3.13, 16.14], [-5.01, 7.69, 17.54], [-2.93, 5.53, 17.52], [-2.08, 8.42, 17.53], [-0.85, 3.35, 17.54], [-0.01, 6.25, 17.54], [0.82, 9.14, 17.55], [-4.16, 10.57, 17.56], [2.06, 4.07, 17.56], [2.89, 6.97, 17.56], [-7.09, 9.84, 17.56], [-1.27, 11.3, 17.56], [4.96, 4.81, 17.53], [-3.77, 2.64, 17.54], [7.93, 0.83, 1.76], [6.58, 3.16, 1.76], [5.21, 5.51, 1.76], [3.85, 7.85, 1.76], [-0.2, 0.83, 1.79], [-1.54, 3.18, 1.76], [-2.9, 5.52, 1.74], [-4.27, 7.84, 1.76], [2.5, 0.84, 1.81], [1.16, 3.18, 1.8], [-0.2, 5.54, 1.76], [-1.55, 7.86, 1.76], [5.22, 0.83, 1.79], [3.86, 3.17, 1.8], [2.5, 5.53, 1.79], [1.15, 7.88, 1.76], [3.88, 9.41, 3.91], [7.94, 2.38, 3.89], [6.58, 4.73, 3.88], [5.22, 7.07, 3.89], [-4.24, 9.41, 3.92], [-0.17, 2.38, 3.93], [-1.53, 4.73, 3.88], [-2.89, 7.08, 3.89], [-1.54, 9.43, 3.92], [2.52, 2.38, 3.94], [1.17, 4.73, 3.91], [-0.18, 7.08, 3.89], [1.18, 9.42, 3.91], [5.22, 2.39, 3.93], [3.87, 4.73, 3.91], [2.52, 7.08, 3.91], [2.55, 10.19, 6.06], [6.61, 3.16, 6.05], [5.25, 5.51, 6.04], [3.89, 7.85, 6.05], [-5.57, 10.18, 6.09], [-1.51, 3.17, 6.05], [-2.87, 5.51, 6.03], [-4.22, 7.85, 6.06], [-2.87, 10.19, 6.11], [1.19, 3.17, 6.08], [-0.16, 5.51, 6.05], [-1.51, 7.86, 6.06], [-0.16, 10.19, 6.07], [3.89, 3.16, 6.08], [2.53, 5.51, 6.06], [1.19, 7.85, 6.05], [3.91, 9.4, 8.2], [7.97, 2.37, 8.15], [6.61, 4.72, 8.14], [5.25, 7.06, 8.18], [-4.18, 9.43, 8.24], [-0.13, 2.37, 8.21], [-1.5, 4.73, 8.14], [-2.86, 7.07, 8.16], [-1.52, 9.43, 8.23], [2.57, 2.34, 8.23], [1.21, 4.73, 8.22], [-0.13, 7.06, 8.16], [1.22, 9.4, 8.2], [5.26, 2.37, 8.2], [3.9, 4.74, 8.18], [2.55, 7.06, 8.21], [2.64, 10.22, 10.28], [6.71, 3.11, 10.21], [5.26, 5.4, 10.22], [3.93, 7.79, 10.3], [-5.49, 10.28, 10.36], [-1.43, 3.23, 10.22], [-2.87, 5.5, 10.19], [-4.28, 7.8, 10.26], [1.28, 3.16, 10.3], [-0.18, 5.59, 10.22], [-1.58, 7.86, 10.24], [-0.11, 10.17, 10.32], [3.98, 3.08, 10.27], [2.59, 5.46, 10.34], [1.16, 7.87, 10.3]], "top_of_the_easiest_route_A": [[-6.67, 8.16, 19.03], [-4.58, 6.02, 19.01], [-3.72, 8.9, 19.03], [-2.51, 3.83, 19.01], [-1.65, 6.72, 19.01], [-0.82, 9.62, 19.02], [-5.82, 11.03, 19.02], [0.41, 4.53, 19.03], [1.24, 7.45, 19.03], [-8.73, 10.32, 19.03], [-2.92, 11.77, 19.06], [3.3, 5.28, 19.02], [5.38, 3.14, 19.03], [-4.97, 7.68, 20.16], [-2.92, 5.52, 20.11], [-2.04, 8.37, 20.16], [-0.89, 3.34, 20.16], [-0.02, 6.23, 20.16], [0.83, 9.14, 20.27], [-4.19, 10.52, 20.27], [2.05, 4.13, 20.27], [2.89, 6.96, 20.27], [-7.06, 9.83, 20.27], [-1.19, 11.28, 20.27], [-5.82, 4.86, 20.16], [-9.16, 12.03, 20.16], [3.92, 3.11, 22.01], [2.55, 5.54, 21.94], [1.13, 7.89, 22.0], [-0.23, 10.15, 21.94], [-4.21, 3.13, 22.05], [-5.6, 5.44, 22.06], [-6.99, 7.84, 22.0], [-8.3, 10.2, 22.0], [-1.51, 3.24, 22.06], [-2.92, 5.52, 22.1], [-4.34, 7.84, 22.05], [-5.66, 10.25, 21.94], [1.16, 3.28, 22.01], [-0.2, 5.6, 22.05], [-1.64, 7.88, 22.06], [-3.02, 10.18, 22.01], [-4.94, 7.68, 12.1], [-2.89, 5.52, 12.15], [-2.03, 8.37, 12.13], [-0.84, 3.38, 12.12], [0.04, 6.24, 12.09], [0.82, 9.16, 12.01], [-4.12, 10.53, 12.04], [2.08, 4.11, 12.03], [2.96, 6.92, 12.0], [-6.99, 9.83, 12.0], [4.2, 1.9, 12.03], [5.03, 4.84, 12.13], [7.09, 2.63, 12.08], [-6.63, 8.16, 13.26], [-4.56, 6.01, 13.27], [-3.71, 8.89, 13.26], [-2.49, 3.82, 13.26], [-1.62, 6.71, 13.25], [-0.81, 9.62, 13.26], [-5.8, 11.03, 13.24], [0.44, 4.55, 13.26], [1.29, 7.44, 13.22], [2.13, 10.31, 13.22], [2.52, 2.4, 13.23], [3.34, 5.27, 13.26], [5.42, 3.12, 13.25], [-4.98, 7.69, 14.74], [-2.9, 5.52, 14.75], [-2.05, 8.41, 14.74], [-0.82, 3.34, 14.74], [0.02, 6.24, 14.73], [0.86, 9.12, 14.71], [-4.14, 10.56, 14.73], [2.09, 4.07, 14.73], [2.92, 6.96, 14.72], [-7.05, 9.84, 14.71], [-1.24, 11.29, 14.73], [5.0, 4.8, 14.75], [-3.73, 2.63, 14.73], [-6.65, 8.16, 16.14], [-4.57, 6.0, 16.14], [-3.73, 8.89, 16.14], [-2.49, 3.83, 16.14], [-1.65, 6.72, 16.13], [-0.82, 9.61, 16.14], [-5.81, 11.04, 16.14], [0.43, 4.55, 16.14], [1.26, 7.44, 16.13], [2.09, 10.32, 16.13], [2.51, 2.4, 16.14], [3.33, 5.28, 16.14], [5.42, 3.12, 16.14], [-4.99, 7.69, 17.54], [-2.9, 5.52, 17.52], [-2.06, 8.41, 17.54], [-0.82, 3.34, 17.54], [0.01, 6.24, 17.54], [0.84, 9.13, 17.55], [-4.14, 10.56, 17.56], [2.08, 4.07, 17.56], [2.9, 6.96, 17.56], [-7.06, 9.84, 17.56], [-1.25, 11.3, 17.56], [4.98, 4.8, 17.54], [-3.74, 2.63, 17.54], [7.91, 0.83, 1.76], [6.56, 3.17, 1.76], [5.19, 5.52, 1.76], [3.82, 7.86, 1.75], [-0.23, 0.83, 1.79], [-1.57, 3.18, 1.76], [-2.92, 5.52, 1.74], [-4.3, 7.85, 1.76], [2.48, 0.84, 1.8], [1.13, 3.19, 1.8], [-0.22, 5.55, 1.76], [-1.58, 7.87, 1.75], [5.2, 0.84, 1.79], [3.84, 3.18, 1.8], [2.48, 5.54, 1.79], [1.14, 7.88, 1.76], [3.83, 9.41, 3.93], [7.9, 2.4, 3.88], [6.53, 4.74, 3.86], [5.17, 7.08, 3.88], [-4.29, 9.43, 3.91], [-0.22, 2.4, 3.92], [-1.57, 4.74, 3.87], [-2.94, 7.09, 3.87], [-1.59, 9.43, 3.9], [2.47, 2.4, 3.93], [1.12, 4.75, 3.92], [-0.23, 7.1, 3.88], [1.13, 9.43, 3.92], [5.18, 2.41, 3.91], [3.82, 4.74, 3.91], [2.48, 7.09, 3.93], [2.46, 10.21, 6.07], [6.53, 3.18, 6.04], [5.17, 5.52, 6.04], [3.81, 7.86, 6.09], [-5.67, 10.2, 6.08], [-1.59, 3.18, 6.04], [-2.94, 5.53, 6.02], [-4.3, 7.86, 6.04], [-2.96, 10.2, 6.06], [1.11, 3.2, 6.08], [-0.23, 5.54, 6.05], [-1.59, 7.87, 6.04], [-0.26, 10.22, 6.02], [3.82, 3.19, 6.07], [2.46, 5.54, 6.07], [1.11, 7.87, 6.07], [3.75, 9.43, 8.27], [7.88, 2.38, 8.17], [6.53, 4.74, 8.12], [5.18, 7.06, 8.17], [-4.33, 9.44, 8.18], [-0.26, 2.4, 8.2], [-1.6, 4.75, 8.13], [-2.94, 7.08, 8.13], [-1.61, 9.43, 8.18], [2.45, 2.4, 8.18], [1.12, 4.78, 8.22], [-0.22, 7.09, 8.18], [1.09, 9.43, 8.14], [5.18, 2.39, 8.19], [3.81, 4.76, 8.18], [2.45, 7.14, 8.28], [6.6, 3.1, 10.24], [5.21, 5.38, 10.21], [3.98, 7.74, 10.38], [-5.71, 10.25, 10.34], [-1.49, 3.31, 10.25], [-2.94, 5.53, 10.18], [-4.3, 7.84, 10.2], [-3.11, 10.22, 10.24], [1.16, 3.25, 10.23], [-0.23, 5.6, 10.25], [-1.7, 7.91, 10.22], [-0.44, 10.25, 10.36], [3.84, 3.14, 10.18], [2.54, 5.43, 10.37], [1.84, 8.94, 10.38]]}, "run_times": ["search for forms and paths on the learned potential PET-MAD, 3 runs (97 to 188 atoms): 35 to 9,782 s each on 16 vCPUs (AMD EPYC).", "r²SCAN relaxations of forms, paths and saddles in the DFT code, 25 runs (186 to 188 atoms): 447 to 5,677 s each on 16 vCPUs (AMD EPYC, AMD EPYC 9755, Intel Xeon, Intel Xeon 6975P-C).", "search for forms and paths on the learned potential PET-MAD, 25 runs (95 to 188 atoms): 2 to 3,309 s each on 8 vCPUs (AMD EPYC, Intel Xeon).", "r²SCAN single point, with a search for lower electronic states, in the DFT code, 10 runs (186 atoms): 1,673 to 6,653 s each on 16 vCPUs (AMD EPYC, AMD EPYC 9755, Intel Xeon, Intel Xeon 6975P-C).", "r²SCAN single point, with a search for lower electronic states, in the DFT code, in which at least one calculation stopped for want of memory (186 atoms): 1,752 s on 16 vCPUs (AMD EPYC 9R45).", "r²SCAN single point, with a search for lower electronic states, in the DFT code, 13 runs (186 to 188 atoms): 79 to 142 s each on one H100.", "PBEsol stresses of the perfect crystal, for its lattice, in the DFT code (2 atoms): 13 s on 16 vCPUs (AMD EPYC).", "PBEsol single point, with a search for lower electronic states, in the DFT code, 6 runs (186 to 188 atoms): 42 to 57 s each on one H100.", "RPBE stresses of the perfect crystal, for its lattice, in the DFT code (2 atoms): 13 s on 16 vCPUs (AMD EPYC).", "RPBE single point, with a search for lower electronic states, in the DFT code, 6 runs (186 to 188 atoms): 45 to 51 s each on one H100.", "r²SCAN single point, with a search for lower electronic states, in the DFT code (187 atoms): 135 s on one H200.", "PBEsol single point, with a search for lower electronic states, in the DFT code (187 atoms): 78 s on one H200.", "RPBE single point, with a search for lower electronic states, in the DFT code (187 atoms): 97 s on one H200.", "r²SCAN relaxations of forms, paths and saddles in the DFT code, 23 runs (95 to 97 atoms): 201 to 7,028 s each on 8 vCPUs (AMD EPYC, AMD EPYC 9755, Intel Xeon).", "r²SCAN single point, with a search for lower electronic states, in the DFT code, 6 runs (95 to 97 atoms): 584 to 908 s each on 8 vCPUs (AMD EPYC, Intel Xeon).", "PBEsol single point, with a search for lower electronic states, in the DFT code, 4 runs (95 to 97 atoms): 355 to 744 s each on 8 vCPUs (AMD EPYC, Intel Xeon).", "RPBE single point, with a search for lower electronic states, in the DFT code, 4 runs (95 to 97 atoms): 338 to 763 s each on 8 vCPUs (AMD EPYC, Intel Xeon)."]}